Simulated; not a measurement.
{"formula": "GdNi2SiH", "space_group": "Cmcm", "property": "Bader charges", "method": {"name": "r²SCAN, with Bader's analysis of the density", "program": "our DFT code", "known_error": "In our tests on over 100 crystals, our DFT code's and VASP's mean charges of an element differed by 0.01 e in the median, and by about 0.3 e at most, in perchlorates, where our DFT code's match a calculation with all the electrons."}, "notes": ["A Bader charge is not an oxidation state: in a salt it's usually smaller, and in an alloy it also counts how the atoms share the space.", "Our own script averages the atoms' charges, and gives any maximum of the density on a bond between two like atoms of a non-metal or metalloid to those atoms.", "Electrons between the atoms, as in an electride, count as an atom's unless the density has a maximum there.", "The remaining notes are on the crystal's structure and ground state.", "r²SCAN can choose the wrong magnetic order in a metal."], "caution": "The crystal's structure or ground state is in some doubt; see the notes after the results.", "values": {"mean_charges_e": {"Gd": 1.59, "Ni": -0.47, "Si": -0.17, "H": -0.47}, "mean_basin_volumes_Å3": {"Gd": 16.3, "Ni": 13.6, "Si": 14.2, "H": 5.7}}, "structure": {"cell": {"a": 3.753, "b": 10.21, "c": 6.615}, "sites": [["Gd", "4c", 0, 0.4376, 0.25], ["Ni", "8f", 0, 0.1678, 0.0581], ["Si", "4c", 0, 0.7201, 0.25], ["H", "4a", 0, 0, 0]], "relaxed_in": "r²SCAN", "starting_structure": "a guess, made by putting other elements into another crystal's structure, and relaxing or resizing it with learned potentials"}, "ground_state": {"method": "r²SCAN", "program": "our DFT code", "energy_above_hull_meV_per_atom": 0, "magnetic_order": "antiferromagnetic", "kind_of_order_is_decided_in_this_method": false}, "notes_on_the_results": {"notes": ["The remaining notes are on the crystal's structure and ground state.", "The magnetic order is undecided, since the lowest states are too close to rank with confidence."]}, "run_times": {"this_property": ["Our DFT code, r²SCAN single point with Bader charges (20 atoms, 384 k-points, spin-polarised): 50 s on 16 vCPUs (AMD EPYC)."]}}